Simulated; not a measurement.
{"material": "R-3c Al₂O₃(0001) on Pa-3 RuTe₂(111)", "family": "junctions of semiconductors and insulators", "design": {"substrate": "RuTe2", "film": "Al2O3", "fit": 1}, "method": "One abrupt interface between two stoichiometric slabs in vacuum, at 0 K, with the film strained to the substrate. Indices are on the axes of each space group's standard setting. Each crystal was relaxed beforehand in r²SCAN+rVV10 in VASP. The learned potential PET-MAD ranked its faces and endings, and with D3 chose the arrangement, and but for magnetic metals and some other magnets set the film's thinning and inner displacements and each slab's far face, which DFT holds as they are. r²SCAN+rVV10 in our DFT code (PAW, 480 eV, dipole correction) relaxed up to 6 Å on each side of the interface, and the same atoms of each slab alone, for up to three pairs of endings. The values are those of the pair with the highest work of separation less the cost of its two cuts, which is the potential's less what the bare slabs gain in DFT. Band edges are those of the unstrained bulk crystals in HSE06, plus any spin–orbit shift from r²SCAN in VASP, lined up by the atoms' potentials in each slab's middle, and followed to the interface along any field there.", "check_against_measurements": {"summary": "The valence offsets were compared with published measurements on 103 pairs, whatever face was measured, and the conduction offsets on 40, many of them derived from measured gaps. They were 0.91 and 0.93 eV off (root mean square). Half of the valence offsets were within 0.38 eV, but 19 missed by over 1 eV, and the worst by 3.9 eV. Sorted afterwards, those with a face that is said to be made neutral by a partly filled plane, or with a warning of a field, did no better than predicting no change, and those with a gap of over 6 eV were about 1.2 eV off. The work and the dipole are unchecked. About a fifth of the library was added after this comparison: most of its magnets, ordered alloys and semimetals, every crystal of over 24 atoms, and those with Pr, Nd or a noble gas.", "properties": {"valence offset": {"bar": "missed, with a mean error in a change of 0.92 eV, against a bar of 0.35 and 1.76 for predicting no change", "least_change_taken_as_resolved": "0.95 eV"}, "conduction offset": {"bar": "missed, with a mean error in a change of 0.70 eV, against a bar of 0.35 and 1.42 for predicting no change", "least_change_taken_as_resolved": "0.95 eV"}}}, "known_limit": "Our DFT code often warns that a k-mesh, which is shifted off Γ, lacks the crystal's symmetry. For 107 bulk crystals with that warning, the HSE06 gaps were within 0.1 eV of VASP's. Its effect on the slabs is untested.", "warnings": ["Nothing tests how far the two crystals would react in time, or whether this interface could be grown. Other faces, endings or oxygen contents can give very different values."], "caution": "Some of these results are doubtful; see the notes after them.", "substrate": {"formula": "RuTe2", "space_group": "Pa-3", "lattice_lengths_A": [6.417, 6.417, 6.417], "face": "(111)", "cells_in_the_ending": 1, "outer_planes_before_relaxing": "Te₃, Te at 0.9 Å, Ru₄ at 1.4 Å, Te at 1.8 Å", "on_the_relaxed_bare_face": "each element's outermost atom lies at a depth of 0.0 Å for Te and 1.2 Å for Ru", "hse06_gap_eV": 0.7, "r2scan_rvv10_gap_without_spin_orbit_coupling_eV": 0.26, "spin_orbit_coupling_included": true, "bare_ionisation_energy_eV": 5.89, "bare_electron_affinity_eV": 5.19}, "film": {"formula": "Al2O3", "space_group": "R-3c", "lattice_lengths_A": [4.749, 4.749, 12.952], "face": "(0001)", "cells_in_the_ending": 1, "outer_planes_before_relaxing": "Al, O₃ at 0.8 Å, Al at 1.7 Å, Al at 2.2 Å", "on_the_relaxed_bare_face": "each element's outermost atom lies at a depth of 0.0 Å for Al and 0.3 Å for O", "note": "The lattice lengths are the unstrained crystal's, and the bare levels the strained film's.", "hse06_gap_eV": 8.2, "r2scan_rvv10_gap_without_spin_orbit_coupling_eV": 7.18, "spin_orbit_coupling_included": false, "bare_ionisation_energy_eV": 6.57, "bare_electron_affinity_eV": -1.63}, "fit": "4 cells of Al₂O₃(0001) on 1 of RuTe₂(111), with [11-20] along [10-1], in 71.3 Å² and 232 atoms; the film is strained by −4.5% and −4.5% in the plane and +2.3% along its normal", "values": {"valence_offset_eV": -0.15, "conduction_offset_eV": 7.35, "work_of_separation_J_per_m2": 0.66, "shortest_distance_across_A": 2.72, "interface_dipole_eV": 0.52, "alignment": "between types I and II, as the two valence edges are nearly level"}, "standard_errors": {"valence_offset_eV": 0.2, "conduction_offset_eV": 0.2, "interface_dipole_eV": 0.2}, "definitions": {"valence_offset_eV": "The film's valence edge less the substrate's.", "conduction_offset_eV": "The film's conduction edge less the substrate's.", "work_of_separation_J_per_m2": "The energy to part the interface into two relaxed slabs, with the film still strained.", "shortest_distance_across_A": "The shortest distance between an atom of the substrate and one of the film.", "interface_dipole_eV": "How far joining raises the film's levels against the substrate's, from where a common vacuum level puts them.", "standard_errors": "Rough allowances for tied endings, a field in a slab, charge in r²SCAN's bands or a semimetal's gap on the k-mesh. They aren't statistical, and leave out the method's own error."}, "search": ["the learned potential PET-MAD, with D3's dispersion, relaxed 64 placings of 2 pairs of endings, and has a work of separation of 1.03 J/m² for this one", "RuTe₂ ends, before relaxing and in one cell of its face, in Te₃, Te at 0.9 Å, Ru₄ at 1.4 Å, Te at 1.8 Å", "Al₂O₃ ends, before relaxing and in one cell of its face, in Al, O₃ at 0.8 Å, Al at 1.7 Å, Al at 2.2 Å"], "other_endings": ["in the same DFT with RuTe₂ ending in Te, Te₂ at 0.9 Å, Te at 1.9 Å, Ru₄ at 2.3 Å (the cut goes through a plane of Te₃, and leaves it partly filled, with Te), which ranks 0.07 J/m² behind: valence offset −0.15 eV, conduction offset +7.35 eV, dipole +0.53 eV and work of separation 0.65 J/m², with a bare ionisation energy of 5.89 eV for RuTe₂ and Al–Te nearest across (its joined cell's furthest atom, of Te, moved 2.56 Å; less sure, for charge in r²SCAN's own bands, states deep in a bare slab's gap, a rearranged joined cell and a rearranged bare slab)"], "bonding": "shortest distance across 2.72 Å (Al–Te, the film's atom first); contacts within 1.17 times their covalent radii and 0.7 Å of both atoms' shortest: Al–Te 5.6 per nm² at 2.72–2.99 Å", "structure": {"cell_A": [[9.075, 0.0, 0.0], [-4.537, 7.859, 0.0], [0.0, 0.0, 53.76]], "symbols": "Te Te Te Te Ru Ru Ru Ru Te Te Te Te Te Te Te Te Ru Ru Ru Ru Te Te Te Te Te Te Te Te Ru Ru Ru Ru Te Te Te Te Te Te Te Te Ru Ru Ru Ru Te Te Te Te Te Te Te Te Ru Ru Ru Ru Te Te Te Te Te Te Te Te Ru Ru Ru Ru Te Te Te Te Al O O O Al Al O O O Al Al O O O Al Al O O O Al Al O O O Al Al O O O Al Al O O O Al Al O O O Al Al O O O Al Al O O O Al Al O O O Al Al O O O Al Al O O O Al Al O O O Al Al O O O Al Al O O O Al Al O O O Al Al O O O Al Al O O O Al Al O O O Al Al O O O Al Al O O O Al Al O O O Al Al O O O Al Al O O O Al Al O O O Al Al O O O Al Al O O O Al Al O O O Al Al O O O Al Al O O O Al Al O O O Al", "substrate_atoms": 72, "positions_from_the_learned_potential_A": [[4.0, 4.99, 6.99], [2.75, 0.97, 6.98], [6.86, 1.88, 6.99], [0.0, 5.24, 7.7], [4.54, 2.62, 8.2], [0.04, 2.59, 8.29], [2.27, 6.61, 8.29], [-2.31, 6.52, 8.29], [-4.53, 7.86, 8.72], [5.63, 0.66, 9.6], [5.69, 4.55, 9.59], [2.29, 2.65, 9.59], [-1.19, 7.17, 10.5], [-1.07, 3.24, 10.51], [2.27, 5.31, 10.5], [0.0, 0.0, 11.51], [0.0, 5.24, 11.9], [4.54, 5.24, 11.9], [2.27, 1.31, 11.9], [6.81, 1.31, 11.9], [4.54, 2.62, 12.35], [1.15, 3.28, 13.28], [1.12, 7.21, 13.28], [-2.27, 5.22, 13.28], [7.92, 1.96, 14.22], [3.42, 5.88, 14.22], [2.27, 0.02, 14.22], [4.54, 2.62, 15.16], [0.0, 0.0, 15.61], [4.54, 0.0, 15.61], [-2.27, 3.93, 15.61], [2.27, 3.93, 15.61], [0.0, 5.24, 16.05], [-3.39, 5.9, 16.99], [1.12, 1.97, 16.99], [2.27, 7.84, 16.99], [3.39, 4.57, 17.93], [3.42, 0.65, 17.93], [6.81, 2.64, 17.93], [0.0, 5.24, 18.87], [4.54, 2.62, 19.31], [0.0, 2.62, 19.31], [2.27, 6.55, 19.31], [-2.27, 6.55, 19.31], [0.0, 0.0, 19.75], [5.69, 0.66, 20.69], [5.66, 4.59, 20.69], [2.27, 2.6, 20.69], [-1.15, 7.19, 21.63], [-1.12, 3.26, 21.63], [2.27, 5.26, 21.63], [0.0, 0.0, 22.57], [-0.0, 5.24, 23.02], [4.53, 5.25, 23.0], [2.26, 1.3, 23.0], [6.82, 1.31, 23.0], [4.54, 2.62, 23.39], [1.21, 3.32, 24.43], [1.06, 7.24, 24.43], [-2.27, 5.15, 24.43], [-1.07, 1.96, 25.31], [3.37, 5.95, 25.31], [-2.3, 7.8, 25.3], [4.54, 2.62, 26.16], [4.53, 7.86, 26.66], [4.45, 0.09, 26.63], [6.77, 3.81, 26.63], [2.39, 3.96, 26.63], [0.0, 5.23, 27.51], [5.07, 5.49, 27.88], [1.79, 1.63, 27.88], [6.76, 0.73, 27.88], [4.54, 5.24, 46.78], [2.91, 5.2, 46.48], [-3.75, 6.67, 46.48], [3.12, 7.77, 46.48], [2.27, 6.55, 45.52], [-2.27, 3.93, 45.29], [1.57, 5.31, 44.27], [1.55, 7.78, 44.27], [3.69, 6.55, 44.27], [4.54, 5.24, 43.36], [2.27, 6.55, 42.95], [5.24, 6.45, 42.05], [5.24, 4.02, 42.05], [3.13, 5.23, 42.05], [4.54, 7.85, 41.16], [4.54, 5.23, 40.74], [3.84, 6.64, 39.84], [6.11, 5.14, 39.84], [1.41, 7.86, 39.84], [2.27, 6.55, 38.95], [2.27, 3.93, 38.53], [2.97, 7.76, 37.63], [2.97, 5.33, 37.63], [0.87, 6.54, 37.63], [4.54, 5.23, 36.74], [2.27, 6.54, 36.32], [3.84, 4.02, 35.42], [3.84, 6.45, 35.42], [5.94, 5.24, 35.42], [-4.54, 7.86, 34.5], [4.54, 5.24, 34.07], [2.96, 5.16, 33.22], [-3.81, 6.64, 33.22], [3.12, 7.84, 33.22], [2.26, 6.54, 32.15], [2.26, 3.93, 31.93], [1.59, 5.27, 31.0], [1.5, 7.76, 31.02], [3.7, 6.61, 31.01], [4.53, 5.24, 30.52], [0.0, 5.24, 46.78], [-1.63, 5.2, 46.48], [0.79, 6.67, 46.48], [-1.42, 7.77, 46.48], [-2.27, 6.55, 45.52], [2.27, 3.93, 45.29], [-2.97, 5.31, 44.27], [-2.98, 7.78, 44.27], [-0.84, 6.55, 44.27], [0.0, 5.24, 43.36], [-2.27, 6.55, 42.95], [0.7, 6.45, 42.05], [0.71, 4.02, 42.05], [-1.4, 5.23, 42.05], [0.0, 7.85, 41.16], [0.0, 5.23, 40.74], [-0.7, 6.64, 39.84], [1.57, 5.14, 39.84], [-3.13, 7.86, 39.84], [-2.27, 6.55, 38.95], [6.81, 3.93, 38.53], [-1.56, 7.76, 37.63], [-1.56, 5.33, 37.63], [-3.67, 6.54, 37.63], [0.0, 5.23, 36.74], [-2.27, 6.54, 36.32], [-0.7, 4.02, 35.42], [-0.7, 6.45, 35.42], [1.41, 5.24, 35.42], [0.0, 7.86, 34.5], [0.0, 5.24, 34.07], [-1.57, 5.16, 33.22], [0.73, 6.64, 33.22], [-1.42, 7.84, 33.22], [-2.26, 6.54, 32.16], [-2.26, 3.93, 31.93], [-2.93, 5.27, 31.02], [-3.04, 7.75, 31.01], [-0.83, 6.59, 31.0], [0.0, 5.24, 30.41], [2.27, 1.31, 46.78], [0.64, 1.27, 46.48], [3.05, 2.74, 46.48], [0.85, 3.84, 46.48], [0.0, 2.62, 45.52], [0.0, 7.86, 45.29], [-0.7, 1.38, 44.27], [-0.72, 3.85, 44.27], [1.43, 2.62, 44.27], [2.27, 1.31, 43.36], [0.0, 2.62, 42.95], [2.97, 2.52, 42.05], [2.97, 0.09, 42.05], [0.87, 1.3, 42.05], [2.27, 3.92, 41.16], [2.27, 1.31, 40.74], [1.57, 2.71, 39.84], [3.84, 1.21, 39.84], [-0.86, 3.93, 39.84], [0.0, 2.62, 38.95], [4.54, 7.86, 38.53], [0.7, 3.83, 37.63], [0.71, 1.4, 37.63], [-1.4, 2.61, 37.63], [2.27, 1.31, 36.74], [0.0, 2.62, 36.32], [1.57, 0.09, 35.42], [1.57, 2.52, 35.42], [3.67, 1.31, 35.42], [2.27, 3.93, 34.49], [2.27, 1.31, 34.07], [0.69, 1.23, 33.22], [3.0, 2.71, 33.22], [0.85, 3.91, 33.22], [0.0, 2.62, 32.15], [4.54, 7.85, 31.93], [-0.66, 1.35, 31.01], [-0.76, 3.84, 31.0], [1.44, 2.67, 31.02], [2.27, 1.3, 30.52], [6.81, 1.31, 46.78], [5.18, 1.27, 46.48], [-1.48, 2.74, 46.48], [5.39, 3.84, 46.48], [4.54, 2.62, 45.52], [-4.54, 7.86, 45.29], [3.83, 1.38, 44.27], [3.82, 3.85, 44.27], [5.96, 2.62, 44.27], [6.81, 1.31, 43.36], [4.54, 2.62, 42.95], [7.51, 2.52, 42.05], [7.51, 0.09, 42.05], [5.4, 1.3, 42.05], [6.81, 3.92, 41.16], [6.81, 1.31, 40.74], [6.11, 2.71, 39.84], [8.37, 1.21, 39.84], [3.67, 3.93, 39.84], [4.54, 2.62, 38.95], [0.0, 7.86, 38.53], [5.24, 3.83, 37.63], [5.24, 1.4, 37.63], [3.13, 2.61, 37.63], [6.81, 1.31, 36.74], [4.54, 2.62, 36.32], [6.11, 0.09, 35.42], [6.11, 2.52, 35.42], [8.21, 1.31, 35.42], [-2.27, 3.93, 34.49], [6.81, 1.31, 34.07], [5.23, 1.23, 33.22], [-1.54, 2.71, 33.22], [5.39, 3.9, 33.22], [4.54, 2.61, 32.16], [-0.0, 7.84, 31.93], [3.88, 1.34, 31.01], [3.76, 3.82, 31.01], [5.97, 2.68, 31.01], [6.81, 1.31, 30.52]], "relaxed_positions_A": [[4.0, 4.99, 6.99], [2.75, 0.97, 6.98], [6.86, 1.88, 6.99], [0.0, 5.24, 7.7], [4.54, 2.62, 8.2], [0.04, 2.59, 8.29], [2.27, 6.61, 8.29], [-2.31, 6.52, 8.29], [-4.53, 7.86, 8.72], [5.63, 0.66, 9.6], [5.69, 4.55, 9.59], [2.29, 2.65, 9.59], [-1.19, 7.17, 10.5], [-1.07, 3.24, 10.51], [2.27, 5.31, 10.5], [0.0, 0.0, 11.51], [0.0, 5.24, 11.9], [4.54, 5.24, 11.9], [2.27, 1.31, 11.9], [6.81, 1.31, 11.9], [4.54, 2.62, 12.35], [1.15, 3.28, 13.28], [1.12, 7.21, 13.28], [-2.27, 5.22, 13.28], [7.92, 1.96, 14.22], [3.42, 5.88, 14.22], [2.27, 0.02, 14.22], [4.54, 2.62, 15.16], [0.0, 0.0, 15.61], [4.54, 0.0, 15.61], [-2.27, 3.93, 15.61], [2.27, 3.93, 15.61], [0.0, 5.24, 16.05], [-3.39, 5.9, 16.99], [1.12, 1.97, 16.99], [2.27, 7.84, 16.99], [3.39, 4.57, 17.93], [3.42, 0.65, 17.93], [6.81, 2.64, 17.93], [0.0, 5.24, 18.87], [4.54, 2.62, 19.31], [0.0, 2.62, 19.31], [2.27, 6.55, 19.31], [-2.27, 6.55, 19.31], [0.0, 0.0, 19.75], [5.69, 0.66, 20.69], [5.66, 4.59, 20.69], [2.27, 2.6, 20.69], [-1.15, 7.19, 21.63], [-1.12, 3.26, 21.63], [2.27, 5.26, 21.63], [0.0, 0.0, 22.57], [0.0, 5.24, 23.04], [4.54, 5.24, 23.03], [2.27, 1.31, 23.03], [6.8, 1.31, 23.03], [4.54, 2.62, 23.47], [1.17, 3.3, 24.42], [1.09, 7.22, 24.41], [-2.26, 5.2, 24.41], [-1.15, 1.98, 25.33], [3.41, 5.87, 25.33], [-2.25, 7.87, 25.34], [4.54, 2.62, 26.31], [4.53, 7.86, 26.72], [4.57, -0.01, 26.65], [6.8, 3.96, 26.64], [2.25, 3.92, 26.65], [-0.01, 5.24, 27.4], [5.4, 5.7, 27.95], [1.41, 1.85, 27.96], [6.77, 0.31, 27.95], [4.54, 5.23, 46.68], [2.91, 5.2, 46.38], [-3.75, 6.67, 46.38], [3.12, 7.77, 46.38], [2.27, 6.54, 45.42], [-2.26, 3.92, 45.2], [1.57, 5.31, 44.17], [1.55, 7.77, 44.17], [3.7, 6.55, 44.17], [4.54, 5.23, 43.26], [2.27, 6.54, 42.85], [5.24, 6.45, 41.95], [5.25, 4.02, 41.95], [3.14, 5.23, 41.95], [4.54, 7.85, 41.06], [4.54, 5.23, 40.64], [3.84, 6.64, 39.74], [6.11, 5.14, 39.74], [1.41, 7.85, 39.74], [2.27, 6.54, 38.85], [2.27, 3.92, 38.43], [2.97, 7.76, 37.53], [2.98, 5.33, 37.54], [0.87, 6.54, 37.54], [4.54, 5.23, 36.64], [2.27, 6.54, 36.22], [3.84, 4.02, 35.33], [3.84, 6.45, 35.33], [5.95, 5.23, 35.33], [-4.53, 7.85, 34.43], [4.54, 5.23, 34.01], [2.97, 5.16, 33.11], [-3.81, 6.63, 33.11], [3.12, 7.84, 33.11], [2.27, 6.54, 32.09], [2.27, 3.94, 31.85], [1.61, 5.27, 30.88], [1.5, 7.76, 30.92], [3.69, 6.62, 30.9], [4.52, 5.23, 30.48], [0.0, 5.23, 46.68], [-1.63, 5.2, 46.38], [0.79, 6.67, 46.38], [-1.42, 7.77, 46.38], [-2.26, 6.54, 45.42], [2.27, 3.92, 45.2], [-2.97, 5.31, 44.17], [-2.98, 7.77, 44.17], [-0.84, 6.55, 44.17], [0.0, 5.23, 43.26], [-2.26, 6.54, 42.85], [0.71, 6.45, 41.95], [0.71, 4.02, 41.95], [-1.4, 5.23, 41.95], [0.0, 7.85, 41.06], [0.0, 5.23, 40.64], [-0.7, 6.64, 39.74], [1.57, 5.14, 39.74], [-3.13, 7.85, 39.74], [-2.26, 6.54, 38.85], [6.81, 3.92, 38.43], [-1.56, 7.76, 37.53], [-1.56, 5.33, 37.54], [-3.67, 6.54, 37.54], [0.0, 5.23, 36.64], [-2.26, 6.54, 36.22], [-0.7, 4.02, 35.33], [-0.7, 6.45, 35.33], [1.41, 5.23, 35.33], [0.01, 7.85, 34.44], [0.0, 5.23, 34.01], [-1.56, 5.16, 33.11], [0.72, 6.63, 33.11], [-1.42, 7.84, 33.11], [-2.26, 6.54, 32.09], [-2.25, 3.92, 31.85], [-2.94, 5.27, 30.93], [-3.04, 7.73, 30.9], [-0.83, 6.6, 30.89], [0.0, 5.23, 30.38], [2.27, 1.3, 46.68], [0.64, 1.27, 46.38], [3.06, 2.74, 46.38], [0.85, 3.84, 46.38], [0.0, 2.61, 45.42], [0.0, 7.85, 45.2], [-0.7, 1.38, 44.17], [-0.71, 3.84, 44.17], [1.43, 2.62, 44.17], [2.27, 1.3, 43.26], [0.0, 2.61, 42.85], [2.97, 2.52, 41.95], [2.98, 0.09, 41.95], [0.87, 1.3, 41.95], [2.27, 3.92, 41.06], [2.27, 1.3, 40.64], [1.57, 2.71, 39.74], [3.84, 1.21, 39.74], [-0.86, 3.92, 39.74], [0.0, 2.61, 38.85], [4.54, 7.85, 38.43], [0.71, 3.83, 37.53], [0.71, 1.4, 37.54], [-1.4, 2.61, 37.54], [2.27, 1.3, 36.64], [0.0, 2.61, 36.22], [1.57, 0.09, 35.33], [1.57, 2.52, 35.33], [3.68, 1.31, 35.33], [2.27, 3.92, 34.44], [2.27, 1.3, 34.01], [0.7, 1.23, 33.11], [2.99, 2.7, 33.11], [0.85, 3.91, 33.11], [0.0, 2.62, 32.09], [4.54, 7.85, 31.85], [-0.64, 1.34, 30.9], [-0.76, 3.82, 30.89], [1.44, 2.67, 30.92], [2.29, 1.28, 30.47], [6.81, 1.3, 46.68], [5.18, 1.27, 46.38], [-1.48, 2.74, 46.38], [5.39, 3.84, 46.38], [4.54, 2.61, 45.42], [-4.53, 7.85, 45.2], [3.84, 1.38, 44.17], [3.82, 3.84, 44.17], [5.97, 2.62, 44.17], [6.81, 1.3, 43.26], [4.54, 2.61, 42.85], [7.51, 2.52, 41.95], [7.51, 0.09, 41.95], [5.41, 1.3, 41.95], [6.81, 3.92, 41.06], [6.81, 1.3, 40.64], [6.11, 2.71, 39.74], [8.38, 1.21, 39.74], [3.68, 3.92, 39.74], [4.54, 2.61, 38.85], [0.0, 7.85, 38.43], [5.24, 3.83, 37.53], [5.25, 1.4, 37.54], [3.14, 2.61, 37.54], [6.81, 1.3, 36.64], [4.54, 2.61, 36.22], [6.11, 0.09, 35.33], [6.11, 2.52, 35.33], [8.21, 1.31, 35.33], [-2.27, 3.93, 34.44], [6.81, 1.3, 34.01], [5.24, 1.23, 33.11], [-1.54, 2.7, 33.11], [5.39, 3.91, 33.11], [4.54, 2.61, 32.07], [-0.0, 7.84, 31.85], [3.91, 1.33, 30.89], [3.75, 3.8, 30.89], [5.97, 2.71, 30.89], [6.82, 1.33, 30.49]], "largest_force_eV_per_A": 0.057}, "notes_on_the_results": {"warnings": ["Alone, the slab of RuTe₂ has states deep in its gap, as a face that isn't fully reconstructed does. Its bare levels, the dipole and the work may therefore be far from a real surface's, and so may the line-up where the crystals hardly bond.", "In the slab of Al₂O₃, the elements' potentials have shifted from the bulk's by amounts that differ by 0.28 eV, and their mean places its edges.", "In r²SCAN's narrower gaps the two crystals' bands overlap, so charge that passes between them may make the offsets too small."]}, "run_times": ["structure search with the learned potential PET-MAD and D3 (232 atoms): 916 s on 16 vCPUs (AMD EPYC).", "r²SCAN+rVV10 potentials and edges of a bulk crystal in our DFT code, 2 runs (10 to 12 atoms): 8 to 9 s each on 16 vCPUs (AMD EPYC).", "HSE06 band edges of a bulk crystal in our DFT code, 2 runs (10 to 12 atoms): 16 to 20 s each on 16 vCPUs (Intel Xeon).", "r²SCAN+rVV10 relaxation of a slab in our DFT code, 5 runs (72 to 232 atoms): 67 to 1,082 s each on 16 vCPUs (AMD EPYC).", "r²SCAN+rVV10 single point of a slab in our DFT code, 5 runs (72 to 232 atoms): 95 to 776 s each on 16 vCPUs (AMD EPYC)."]}